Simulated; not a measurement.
{"formula": "Ba20Ru11IrO48", "space_group": "Pm", "property": "Bader charges", "method": {"name": "r²SCAN, with Bader's analysis of the density", "program": "our DFT code", "known_error": "In our tests on over 100 crystals, our DFT code's and VASP's mean charges of an element differed by 0.01 e in the median, and by about 0.3 e at most, in perchlorates, where our DFT code's match a calculation with all the electrons."}, "notes": ["Sites are numbered by element in the order of the structure's list, and are given only where an element's atoms differ by 0.05 e or more.", "A Bader charge is not an oxidation state: in a salt it's usually smaller, and in an alloy it also counts how the atoms share the space.", "Our own script averages the atoms' charges, and gives any maximum of the density on a bond between two like atoms of a non-metal or metalloid to those atoms.", "The values leave out spin–orbit coupling.", "The remaining notes are on the crystal's structure and ground state.", "The magnetic orders were compared without spin–orbit coupling, which is strong on Ru, and can change which is lowest.", "r²SCAN can choose the wrong magnetic order, or give one to a crystal that really has none."], "caution": "The crystal's structure or ground state is in some doubt; see the notes after the results.", "structure": {"cell": {"a": 10.917, "b": 5.89, "c": 19.745, "beta": 90.06}, "sites": [["Ba", "1a", 0, 0, 0], ["Ba", "1a", 0.0127, 0, 0.6238], ["Ba", "1a", 0.1524, 0, 0.4306], ["Ba", "1a", 0.1716, 0, 0.8277], ["Ba", "1a", 0.3105, 0, 0.2241], ["Ba", "1a", 0.4992, 0, 0.0086], ["Ba", "1a", 0.5127, 0, 0.3849], ["Ba", "1a", 0.6526, 0, 0.5778], ["Ba", "1a", 0.6704, 0, 0.1805], ["Ba", "1a", 0.8101, 0, 0.7846], ["Ba", "1b", 0.0848, 0.5, 0.2844], ["Ba", "1b", 0.2223, 0.5, 0.6812], ["Ba", "1b", 0.2439, 0.5, 0.0786], ["Ba", "1b", 0.3816, 0.5, 0.8847], ["Ba", "1b", 0.3953, 0.5, 0.5096], ["Ba", "1b", 0.5844, 0.5, 0.724], ["Ba", "1b", 0.7219, 0.5, 0.3277], ["Ba", "1b", 0.7423, 0.5, 0.9307], ["Ba", "1b", 0.8816, 0.5, 0.1236], ["Ba", "1b", 0.8961, 0.5, 0.4994], ["Ru", "1a", 0.3184, 0, 0.5817], ["Ru", "1a", 0.4134, 0, 0.6971], ["Ru", "1a", 0.5035, 0, 0.8242], ["Ru", "1a", 0.8188, 0, 0.4268], ["Ru", "1a", 0.9133, 0, 0.3113], ["Ru", "1a", 1.0033, 0, 0.1843], ["Ru", "1b", 0.0762, 0.5, 0.9272], ["Ru", "1b", 0.3913, 0.5, 0.3249], ["Ru", "1b", 0.5743, 0.5, 0.0818], ["Ru", "1b", 0.8908, 0.5, 0.6845], ["Ru", "1b", 0.9812, 0.5, 0.8117], ["Ir", "1b", 0.4811, 0.5, 0.1962], ["O", "1a", 0.0887, 0, 0.2772], ["O", "1a", 0.2334, 0, 0.6742], ["O", "1a", 0.388, 0, 0.8944], ["O", "1a", 0.4151, 0, 0.5021], ["O", "1a", 0.5888, 0, 0.7313], ["O", "1a", 0.7334, 0, 0.3343], ["O", "1a", 0.8878, 0, 0.1139], ["O", "1a", 0.9158, 0, 0.5064], ["O", "1b", 0.1611, 0.5, 0.8345], ["O", "1b", 0.3073, 0.5, 0.2298], ["O", "1b", 0.4795, 0.5, 1.0018], ["O", "1b", 0.5057, 0.5, 0.3956], ["O", "1b", 0.6609, 0.5, 0.1746], ["O", "1b", 0.8057, 0.5, 0.7775], ["O", "1b", 0.979, 0.5, 0.0065], ["O", "1b", 1.0059, 0.5, 0.6141], ["O", "2c", 0.1005, 0.2336, 0.1494], ["O", "2c", 0.1803, 0.2709, 0.9595], ["O", "2c", 0.2143, 0.2294, 0.5495], ["O", "2c", 0.2927, 0.2667, 0.3587], ["O", "2c", 0.3896, 0.2241, 0.7707], ["O", "2c", 0.4401, 0.234, 0.6248], ["O", "2c", 0.4557, 0.2594, 0.1231], ["O", "2c", 0.5036, 0.2741, 0.2712], ["O", "2c", 0.6008, 0.2332, 0.8592], ["O", "2c", 0.6793, 0.2724, 0.0495], ["O", "2c", 0.7149, 0.2294, 0.4591], ["O", "2c", 0.7934, 0.2666, 0.6497], ["O", "2c", 0.8896, 0.2241, 0.2377], ["O", "2c", 0.9402, 0.2341, 0.3836], ["O", "2c", 0.9547, 0.2659, 0.8839], ["O", "2c", 1.0049, 0.276, 0.738]], "relaxed_in": "r²SCAN", "starting_structure": "a guess, made by putting other elements into another crystal's structure, and relaxing or resizing it with learned potentials"}, "values": {"mean_charges_e": {"Ba": 1.61, "Ru": 1.9, "Ir": 1.61, "O": -1.14}, "charges_of_unlike_sites_e": {"Ru1": 1.94, "Ru2": 1.72, "Ru3": 1.98, "Ru4": 1.95, "Ru5": 1.72, "Ru6": 1.98, "Ru7": 1.95, "Ru8": 1.97, "Ru9": 1.95, "Ru10": 1.98, "Ru11": 1.72, "O1": -1.17, "O2": -1.16, "O3": -1.12, "O4": -1.16, "O5": -1.17, "O6": -1.16, "O7": -1.12, "O8": -1.17, "O9": -1.16, "O10": -1.15, "O11": -1.15, "O12": -1.11, "O13": -1.14, "O14": -1.17, "O15": -1.16, "O16": -1.12, "O17": -1.12, "O18": -1.1, "O19": -1.1, "O20": -1.12, "O21": -1.16, "O22": -1.17, "O23": -1.15, "O24": -1.15, "O25": -1.12, "O26": -1.09, "O27": -1.1, "O28": -1.12, "O29": -1.16, "O30": -1.17, "O31": -1.17, "O32": -1.16}, "mean_basin_volumes_Å3": {"Ba": 23.8, "Ru": 9.9, "Ir": 11.7, "O": 13.9}}, "ground_state": {"method": "r²SCAN", "program": "our DFT code", "energy_above_hull_meV_per_atom": 0, "magnetic_order": "ferrimagnetic"}, "notes_on_the_results": {"notes": ["The remaining notes are on the crystal's structure and ground state.", "The ground state's band edges weren't searched for again with spin–orbit coupling, so its gap with that may be too wide.", "Without a U, the gap in r²SCAN of a compound with moments on an open d shell can be several times too narrow."]}, "run_times": {"this_property": ["Our DFT code, r²SCAN single point with Bader charges (80 atoms, 40 k-points, spin-polarised): 18 min on 16 vCPUs (Intel Xeon)."]}}